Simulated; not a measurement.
{"reaction": "Rh(MeCp)(chd) + Al(CH3)3 → Rh(CH3)(chd) + Al(MeCp)(CH3)2", "what": "Exchange of ligands in the gas: MeCp on Rh changes places with CH3 on the Al of Al(CH3)3.", "abbreviations": {"MeCp": "methylcyclopentadienyl, C6H7", "chd": "1,3-cyclohexadiene, C6H8"}, "about": "One reaction of two uncharged molecules in the gas. The first is a precursor for atomic layer or chemical vapour deposition, a fragment of one or the product of its earlier exchanges, and the other a co-reactant, etchant, by-product or radical that it may meet. Such reactions run where doses overlap, and are only analogues of those on a surface. The reaction was listed by rule, so the same pair may react faster in another way, and its molecules may never have been made. Each is taken as a monomer, though some, such as BH3 and many of Al's, dimerise. Formulas show which atoms are joined, and no multiple bonds.", "method": {"program": "PySCF 2.15.1, in Gaussian basis sets with density fitting. Elements beyond Kr have scalar-relativistic core potentials, and lighter ones no relativity.", "search": "The learned potential OrbMol-v2 searched each molecule's shapes, conformers and spins. It sought the path from random guesses with the bonds half made, and by drawing the free molecules together, and followed each saddle down on both sides. Isomers of one complex are taken to interconvert freely.", "structures": "The lowest few forms of each molecule and the lowest path's saddles were relaxed in ωB97X-D3(BJ), in def2-TZVP with def2-SVP on C and H. So were that path's intermediates, and the reactants' complex and the deepest one where the potential binds them by over 34 kJ/mol, in one whole spin. That functional also gave the harmonic vibrations (by finite differences), the dipoles, the Mayer bond orders and the Hirshfeld charges, whose free atoms are spherical, spin-restricted Hartree–Fock ones.", "energies": "Single points on those structures in def2-TZVPD, with no counterpoise correction. ωB97M-V is the main method, and each molecule has the spin that is lowest in it. Open shells are unrestricted, and so is a singlet saddle, pair's complex or molecule with a partly filled d shell, where ωB97X-D3(BJ) finds that lower. Those states were tested for stability only in that functional, from which the others start. The d⁰ molecules of Cr, Ru and Os were tested too, unless a doubt says otherwise, but are taken as open shells only where all four functionals prefer that by 8 kJ/mol or more, since exact exchange favours it. Other singlet molecules are restricted and untested. r²SCAN has no exact exchange, and usually puts barriers too low. Spin–orbit coupling is left out, but for the levels of free O, OH and halogen atoms, which are from separate first-order PBE0 runs in our DFT code.", "thermal_terms": "Ideal gases at 1 bar, of rigid rotors with unscaled harmonic vibrations, each in one conformer. The entropy of modes under about 100 cm⁻¹ is damped by Grimme's formula. All the methods share these terms.", "rates": "Transition-state theory from the free reactants over each saddle, with Eckart's tunnelling. That is in series with their meeting, as hard spheres 5 Å across, and with the products' parting, by detailed balance with such a meeting (or for a single product, with its falling apart at kT/h). They're forward rates, in the limit of high pressure, with any complex in a steady state. An error of 10 kJ/mol changes one eightfold at 300 °C. The shared entropies' error can be tenfold too, and isn't in the spread."}, "known_errors": ["Against measurements on small molecules, ωB97M-V missed three of our five marks. Its reaction enthalpies are off by 7 kJ/mol on average (8%) in 27 cases with no transition metal, which passed, and by 20 (24%) in 14 with one, which missed. Its 16 rates of abstraction are off threefold on average, which passed. Its 12 other rates are off twentyfold, and their changes between like cases by 106%, which missed. The worst are its only two of transition metals: Ti(NMe2)4 with NH3 is ten million times too slow, for no known reason, and Fe(CO)4 with H2, which changes spin, 20,000 times too fast. Its 20 activation energies are off by 7 kJ/mol (42%), which missed. In that order CCSD(T), which lacks that Ti case, is off by 6%, 16%, elevenfold, eightfold and 21%. Four more cases have no calculated rate. Nearly all the rates are of silanes and germanes, and none is of Mo, W, Ru, Rh or Ir, nor of an exchange between centres, a silylation, an addition to an oxo or a transfer of O.", "In 47 random cases with a rate, most of them small, a separate search from other random starts gave one over ten times higher in 1 (2%), by 300,000 times, and over ten times lower in 2.", "DFT refines only the potential's lowest saddle for a stage, unless that fails. "], "molecules": {"Rh(MeCp)(chd)": {"spin": "singlet", "reacting_bonds": ["Rh–C 2.20 Å, order 0.40; summed over that group's 5 donor atoms, 1.85"], "charges_e": ["Rh +0.33"], "dipole_D": 0.48, "symmetry_number": 1}, "Al(CH3)3": {"spin": "singlet", "reacting_bonds": ["Al–C 1.96 Å, order 1.05"], "dipole_D": 0.01, "symmetry_number": 6}, "Rh(CH3)(chd)": {"spin": "singlet", "reacting_bonds": ["Rh–C 2.03 Å, order 0.94"], "charges_e": ["Rh +0.31"], "dipole_D": 2.05, "symmetry_number": 1}, "Al(MeCp)(CH3)2": {"spin": "singlet", "reacting_bonds": ["Al–C 2.25 Å, order 0.43; summed over that group's 5 donor atoms, 1.84"], "charges_e": ["Al +0.49"], "dipole_D": 1.22, "symmetry_number": 1}}, "reaction_enthalpy_at_298_K_kJ_mol": {"ωB97M-V": 184.6, "PW6B95-D3(BJ)": 176.6, "PBE0-D3(BJ)": 182.2, "r²SCAN-D4": 182.2, "range": "8.0 kJ/mol, 4% of their mean size", "signs": "agree"}, "of_which_zero_point_kJ_mol": -1.4, "reaction_entropy_at_298_K_J_mol_K": 21.4, "ωB97M-V_reaction_free_energy_at_1_bar_kJ_mol": {"100 °C": 176.4, "200 °C": 173.9, "300 °C": 171.2, "400 °C": 168.6}, "paths": [{"whole_spin": "singlet", "tries": 80, "path": "The lowest found. A lower one may exist.", "stages": [{"saddle_between": "the reactants' complex and an intermediate with both the old and the new bonds, by descents on the potential, whose saddle is like this one", "imaginary_mode_cm-1": "104i", "enthalpy_over_the_free_reactants_at_298_K_kJ_mol": {"ωB97M-V": 58.8, "PW6B95-D3(BJ)": 49.1, "PBE0-D3(BJ)": 55.6, "r²SCAN-D4": 50.2, "range": "9.7 kJ/mol, 18% of their mean size", "signs": "agree"}, "of_which_zero_point_kJ_mol": 5.5, "entropy_at_298_K_J_mol_K": -205.6, "parting": ["Rh–C 2.20 Å, order 0.43; summed over that group's 5 donor atoms, 1.19", "Al–C 2.01 Å, order 0.92"], "forming": ["Rh–C 2.72 Å, order 0.17", "Al–C 2.32 Å, order 0.33; summed over that group's 5 donor atoms, 0.44"], "charge_on_the_first_reactants_atoms_e": 0.29, "structure_Å": "Rh 0.00 0.00 0.00; C -2.47 -2.23 -2.65; H -1.84 -3.06 -2.29; H -2.32 -2.16 -3.74; H -3.52 -2.50 -2.46; C -2.11 -0.94 -1.98; C -1.03 -0.10 -2.37; H -0.36 -0.27 -3.21; C -1.07 1.09 -1.58; H -0.50 2.00 -1.76; C -2.06 0.90 -0.58; H -2.42 1.65 0.13; C -2.74 -0.35 -0.87; H -3.74 -0.60 -0.51; C 1.45 -0.41 1.49; H 1.33 -1.29 2.12; C 0.72 0.79 1.77; H 0.07 0.87 2.64; C 0.79 1.76 0.71; H 0.10 2.61 0.80; C 2.11 2.06 0.02; H 2.74 2.67 0.69; H 1.92 2.67 -0.87; C 2.81 0.74 -0.36; H 3.86 0.73 -0.01; H 2.85 0.63 -1.45; C 2.08 -0.45 0.22; H 2.43 -1.44 -0.12; Al -2.13 -1.84 0.79; C -2.22 -0.88 2.52; H -3.08 -1.24 3.11; H -2.33 0.21 2.42; H -1.32 -1.06 3.13; C -0.41 -2.68 0.16; H 0.19 -3.00 1.02; H -0.80 -3.59 -0.32; H 0.28 -2.26 -0.58; C -3.60 -3.15 0.59; H -3.49 -3.92 1.38; H -3.62 -3.69 -0.37; H -4.59 -2.70 0.75"}, {"no_barrier": "On the potential the free products can fall together into an intermediate with both the old and the new bonds with no barrier. ωB97X-D3(BJ) single points at 16 places on that approach, from +8 to -182 kJ/mol over those molecules in their lowest spins, show none over 4 kJ/mol, though one between two of them wouldn't show, and that functional and basis tend to bind more than ωB97M-V does."}], "lowest_complexes_found": [{"what": "the reactants' complex", "enthalpy_over_the_free_reactants_at_298_K_kJ_mol": {"ωB97M-V": -30.9, "PW6B95-D3(BJ)": -35.3, "PBE0-D3(BJ)": -26.7, "r²SCAN-D4": -24.3, "range": "11.0 kJ/mol, 38% of their mean size", "signs": "agree"}, "entropy_at_298_K_J_mol_K": -186.9, "parting": ["Rh–C 2.20 Å, order 0.41; summed over that group's 5 donor atoms, 1.91", "Al–C 1.98 Å, order 1.07"], "forming": ["Rh–C 3.81 Å, order 0.00", "Al–C 2.96 Å, order 0.07; summed over that group's 5 donor atoms, 0.12"], "charge_on_the_first_reactants_atoms_e": 0.24}, {"what": "an intermediate with both the old and the new bonds", "enthalpy_over_the_free_reactants_at_298_K_kJ_mol": {"ωB97M-V": 29.4, "PW6B95-D3(BJ)": 23.2, "PBE0-D3(BJ)": 21.9, "r²SCAN-D4": 17.1, "range": "12.3 kJ/mol, 54% of their mean size", "signs": "agree"}, "entropy_at_298_K_J_mol_K": -198.3, "parting": ["Rh–C 2.32 Å, order 0.38; summed over that group's 5 donor atoms, 0.80", "Al–C 2.21 Å, order 0.44"], "forming": ["Rh–C 2.15 Å, order 0.68", "Al–C 2.16 Å, order 0.50; summed over that group's 5 donor atoms, 0.76"], "other_bonds_between_the_two": ["Rh–Al 2.60 Å, order 0.24"], "charge_on_the_first_reactants_atoms_e": 0.22}]}], "rates": {"°C": [100, 200, 300, 400], "log10_rate_constant_cm3_per_molecule_and_s": {"ωB97M-V": [-34.3, -28.8, -25.1, -22.6], "PW6B95-D3(BJ)": [-33.2, -27.9, -24.4, -21.9], "PBE0-D3(BJ)": [-34.0, -28.5, -24.9, -22.4], "r²SCAN-D4": [-34.0, -28.5, -24.9, -22.4], "range": [1.1, 0.9, 0.7, 0.7]}, "ωB97M-V_log10_chance_per_collision": [-24.8, -19.3, -15.7, -13.2], "ωB97M-V_limited_at_300_°C_by": "the products' parting, so this is only a ceiling, and the need to line up can make the real rate far lower", "ωB97M-V_tunnelling_factor_at_the_highest_saddle": [1.0, 1.0, 1.0, 1.0]}, "run_times": ["search over shapes, conformers and spins, with the learned potential OrbMol-v2 (28 atoms): 198 s on 16 vCPUs (AMD EPYC).", "ωB97X-D3(BJ) relaxations and vibrations, and single points in four functionals, in PySCF, 3 runs (19 to 28 atoms): 1,287 to 5,480 s each on 8 vCPUs (AMD EPYC).", "search over shapes, conformers and spins, with the learned potential OrbMol-v2, 3 runs (13 to 22 atoms): 26 to 129 s each on 4 vCPUs (AMD EPYC, Intel Xeon).", "ωB97X-D3(BJ) relaxations and vibrations, and single points in four functionals, in PySCF (13 atoms): 320 s on 4 vCPUs (AMD EPYC).", "search for a reaction's path, with the learned potential OrbMol-v2 (41 atoms): 3,298 s on 16 vCPUs (AMD EPYC).", "ωB97X-D3(BJ) saddle search and vibrations, and single points in four functionals, in PySCF (41 atoms): 10,904 s on 16 vCPUs (AMD EPYC).", "ωB97X-D3(BJ) single points along a path, in PySCF (41 atoms): 3,346 s on 16 vCPUs (AMD EPYC).", "ωB97X-D3(BJ) relaxation of a complex, its vibrations, and single points in four functionals, in PySCF, 2 runs (41 atoms): 10,624 to 12,037 s each on 16 vCPUs (AMD EPYC)."]}